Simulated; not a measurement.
{"material": "Fm-3m HfO₂(111) on Fm-3m LaAs(100)", "family": "junctions of semiconductors and insulators", "design": {"substrate": "LaAs", "film": "HfO2 Fm-3m", "fit": 1}, "method": "Our DFT code. r²SCAN+rVV10 with PAW at 480 eV and a dipole correction, on two stoichiometric slabs that meet at one interface, in vacuum. A metal's slab is about 12 Å thick, and another's about 18 to 22 Å, or less in the densest crystals. The learned potential PET-MAD, with D3, thins the strained film, relaxes each slab's far face, and searches the placings of a few stored endings. It moves a magnetic metal, and some other magnets, only as a whole, and those thin as a usual metal does. For up to three pairs of endings, DFT then relaxes up to 6 Å on each side of the interface, with the rest of the film rigid, and the same atoms of each slab alone. The values are those of the pair with the highest work of separation less the cost of its two cuts, which is the potential's less what the bare slabs gain in DFT. Band edges are the unstrained bulk crystals' in HSE06, plus spin–orbit shifts from r²SCAN in VASP where an element is as heavy as Cu (in a magnet, only with Se, Br, Te or I). They are lined up by the atoms' potentials in each slab's middle, and followed to the interface along any field there. Where a metal's carriers enter r²SCAN's own bands, they are read just behind the relaxed atoms. The crystals were relaxed once beforehand in VASP's r²SCAN+rVV10, and PET-MAD ranked their faces.", "check_against_measurements": {"summary": "The valence offsets were compared with published measurements on 103 pairs, whatever face was measured, and the conduction offsets on 40, many of them derived from measured gaps. They were 0.91 and 0.93 eV off (root mean square). Half of the valence offsets were within 0.38 eV, but 19 missed by over 1 eV, and the worst by 3.9 eV. Sorted afterwards, those with a face that is said to be made neutral by a partly filled plane, or with a warning of a field, did no better than predicting no change, and those with a gap of over 6 eV were about 1.2 eV off. The work and the dipole are unchecked. About a fifth of the library was added after this comparison: most of its magnets, ordered alloys and semimetals, every crystal of over 24 atoms, and those with Pr, Nd or a noble gas.", "properties": {"valence offset": {"bar": "missed, with a mean error in a change of 0.92 eV, against a bar of 0.35 and 1.76 for predicting no change", "least_change_taken_as_resolved": "0.95 eV"}, "conduction offset": {"bar": "missed, with a mean error in a change of 0.70 eV, against a bar of 0.35 and 1.42 for predicting no change", "least_change_taken_as_resolved": "0.95 eV"}}}, "known_limit": "Our DFT code often warns that a k-mesh, which is shifted off Γ, lacks the crystal's symmetry. For 107 bulk crystals with that warning, the HSE06 gaps were within 0.1 eV of VASP's. Its effect on the slabs is untested.", "no_result": "LaAs has no gap in HSE06 with spin–orbit coupling.", "run_times": ["r²SCAN+rVV10 potentials and edges of a bulk crystal in our DFT code, 2 runs (2 to 3 atoms): 5 to 7 s each on 16 vCPUs (AMD EPYC, Intel Xeon).", "HSE06 band edges of a bulk crystal in our DFT code, 2 runs (2 to 3 atoms): 5 to 8 s each on 16 vCPUs (AMD EPYC, Intel Xeon).", "structure search with the learned potential PET-MAD and D3 (153 atoms): 680 s on 16 vCPUs (AMD EPYC)."]}